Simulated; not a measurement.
{"formula": "Zr4Rh3Au", "space_group": "Imm2", "property": "plasma frequency and Fermi velocity", "method": {"name": "r²SCAN", "program": "The DFT code and BoltzTraP2 26.3.1", "known_error": "In our tests on 28 metals, its plasma frequencies missed the measured ones by 13% in the median and were mostly too high, most of all in the magnets Fe and FeSn, at 1.7 and 2.6 times the measured."}, "notes": ["BoltzTraP2 interpolated the bands from 560 irreducible k-points. The sums over the Fermi surface are at 300 K, without spin–orbit coupling. The plasma frequency is Drude's, unscreened. All electrons are taken to have one mean free path λ, which isn't calculated. Correlations that make electrons heavier are left out."], "structure": {"cell": {"a": 3.347, "b": 8.673, "c": 10.304}, "sites": [["Zr", "2a", 0, 0, 0], ["Zr", "2b", 0, 0.5, 0.0115], ["Zr", "4d", 0, 0.2614, 0.2896], ["Rh", "2a", 0, 0, 0.7377], ["Rh", "4d", 0, 0.2507, 0.5513], ["Au", "2b", 0, 0.5, 0.7346]], "relaxed_in": "r²SCAN", "starting_structure": "a guess, made by putting other elements into another crystal's structure, and relaxing or resizing it with learned potentials"}, "values": {"plasma_frequency_eV": 3.79, "rms_fermi_velocity_1e5_m_per_s": 3.6, "resistivity_times_mean_free_path_1e-16_ohm_m2": 13.2, "lowest_plasma_frequency_eV": 3.11, "highest_plasma_frequency_eV": 4.25, "resistivity_times_mean_free_path_along_best_axis_1e-16_ohm_m2": 11.4, "resistivity_times_mean_free_path_along_worst_axis_1e-16_ohm_m2": 17.6}, "ground_state": {"method": "r²SCAN", "program": "dft", "energy_above_hull_meV_per_atom": 0, "magnetic_order": "none"}, "notes_on_the_results": {"notes": ["The plasma frequency is 4.25 eV along a, 3.93 along b and 3.11 along c, with a root mean square of 3.79. On their own k-mesh, these sums have 0.80 states per eV and atom at the Fermi level.", "The resistivity times λ is 11.4 × 10⁻¹⁶ Ω m² along a, 12.0 along b and 17.6 along c, with a harmonic mean of 13.2."]}, "run_times": {"this_property": ["r²SCAN single point with band energies (8 atoms, 288 k-points, bands at 102 k-points): 29 s on 4 vCPUs (AMD EPYC).", "r²SCAN single point with band energies, 4 runs (8 atoms, 288 k-points): from 21 s (bands at 320 k-points) to 28 s (bands at 560 k-points) on 16 vCPUs (AMD EPYC), summing to 96 s.", "BoltzTraP2, band interpolation and Boltzmann transport, 3 runs (8 atoms, 6 bands): from 3 s (102 irreducible k-points) to 6 s (560 irreducible k-points) on 4 vCPUs (AMD EPYC), summing to 13 s.", "Together these used 28 vCPU-minutes."]}}